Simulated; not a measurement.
{"material": "R-3m Bi₃Se₄(0001) on C2/c Bi₂Se₃O₁₀(110)", "family": "metals on semiconductors and insulators", "design": {"substrate": "Bi2Se3O10", "film": "Bi3Se4", "fit": 1}, "method": "One abrupt interface between two stoichiometric slabs in vacuum, at 0 K, with the film strained to the substrate. Indices are on the axes of each space group's standard setting. Each crystal was relaxed beforehand in r²SCAN+rVV10 in VASP. The learned potential PET-MAD ranked its faces and endings, and with D3 chose the arrangement, and but for magnetic metals and some other magnets set the film's thinning and inner displacements and each slab's far face, which DFT holds as they are. r²SCAN+rVV10 in our DFT code (PAW, 480 eV, dipole correction) relaxed up to 6 Å on each side of the interface, and the same atoms of each slab alone, for up to three pairs of endings. The values are those of the pair with the highest work of separation less the cost of its two cuts, which is the potential's less what the bare slabs gain in DFT. Band edges are those of the unstrained bulk crystals in HSE06, plus any spin–orbit shift, lined up by the atoms' potentials in each slab's middle, and followed to the interface along any field there. The spin–orbit shifts of Bi₂Se₃O₁₀ are HSE06's own, on that build. They're how far the whole zone's edges move, against the mean potential, when the coupling is turned on.", "check_against_measurements": {"summary": "The barriers were compared with published measurements on 249 pairs, whatever face was measured and with a pair's two barriers related by its measured gap, and were 0.45 eV off for electrons and 0.53 for holes (root mean square), with the largest misses on wide gaps. Their differences between two substrates under one metal beat predicting none, though for electrons only narrowly without the gaps of over 5 eV, but those between two metals on one substrate didn't: they were 0.44 eV off against 0.38, though 70% of those measured at 0.2 eV or more had the right sign. The works were compared with those of 62 pairs, mostly from liquid drops on ceramics or glass and then raised by 28% (the median by which the solid metals' calculated surface energies exceed their liquids' measured surface tensions), and were 0.76 J/m² too high on average, most of all on nitrides, SiC and diamond, and their differences were worse than predicting none (1.04 against 0.54 J/m²). The dipole is unchecked. Where two metals' barriers were calculated to differ by 0.65 eV or more, the measured difference was typically a third of that, so a ranking of metals is the calculation's, and may not hold in real contacts. The 25 electron barriers that were calculated at 0.6 eV or less, with 1.5 eV or more for holes, were 0.5 eV too low on average. About a fifth of the library was added after this comparison: most of its magnets, ordered alloys and semimetals, every crystal of over 24 atoms, and those with Pr, Nd or a noble gas. Eleven electron barriers with those metals, seven of them Cr's, were then 0.77 eV off, or 0.43 without Cr on BN, which was 2.2 eV too low. Three more were stopped unfinished.", "properties": {"electron barrier": {"bar": "missed, with an error in a change of substrate of 0.63 eV, against a bar of 0.40 and 1.31 for predicting no change", "least_change_taken_as_resolved": "0.65 eV"}, "hole barrier": {"bar": "missed, with an error in a change of substrate of 0.80 eV, against a bar of 0.40 and 1.71 for predicting no change", "least_change_taken_as_resolved": "0.8 eV"}}, "failed": {"a barrier's change between two metals on one substrate": "an error of 0.44 eV, against a bar of 0.40 and 0.38 for predicting no change", "work of separation": "an error in a change of 1.04 J/m², against a bar of 0.45 and 0.54 for predicting no change"}}, "known_limit": "Against measurements of liquid metals on crystals with a gap, this method's works of separation did worse than predicting no change. They are those of ideal, clean faces, and can be many times the measured ones, above all on diamond, SiC and nitrides. Our DFT code often warns that a k-mesh, which is shifted off Γ, lacks the crystal's symmetry. For 107 bulk crystals with that warning, the HSE06 gaps were within 0.1 eV of VASP's. Its effect on the slabs is untested.", "warnings": ["Only those faces of Bi₂Se₃O₁₀ that have small cells were tried, so it may have one of lower energy.", "Nothing tests how far the two crystals would react in time, or whether this interface could be grown. Other faces, endings or oxygen contents can give very different values."], "caution": "Some of these results are doubtful; see the notes after them.", "substrate": {"formula": "Bi2Se3O10", "space_group": "C2/c", "lattice_lengths_A": [15.754, 7.417, 8.029], "face": "(110)", "cells_in_the_ending": 1, "outer_planes_before_relaxing": "O, O at 0.3 Å, Se at 0.6 Å, O at 1.0 Å (the cut goes through a plane of O₂, and leaves it partly filled, with O)", "on_the_relaxed_bare_face": "each element's outermost atom lies at a depth of 0.0 Å for O, 0.4 Å for Se and 1.9 Å for Bi", "hse06_gap_eV": 4.45, "r2scan_rvv10_gap_without_spin_orbit_coupling_eV": 3.95, "spin_orbit_coupling_included": true, "bare_ionisation_energy_eV": 7.98, "bare_electron_affinity_eV": 3.53}, "film": {"formula": "Bi3Se4", "space_group": "R-3m", "lattice_lengths_A": [4.327, 4.327, 37.874], "face": "(0001)", "cells_in_the_ending": 1, "outer_planes_before_relaxing": "Se, Bi at 1.4 Å", "on_the_relaxed_bare_face": "each element's outermost atom lies at a depth of 0.0 Å for Se and 1.4 Å for Bi", "note": "The lattice lengths are the unstrained crystal's, and the bare levels the strained film's.", "bare_work_function_eV": 4.78}, "fit": "8 cells of Bi₃Se₄(0001) on 2 of Bi₂Se₃O₁₀(110), with [1-210] along [1-10], in 131.0 Å² and 236 atoms; the film is strained by +4.8% and −3.6% in the plane and −0.4% along its normal", "values": {"electron_barrier_eV": 1.32, "hole_barrier_eV": 3.13, "work_of_separation_J_per_m2": 0.17, "shortest_distance_across_A": 2.96, "interface_dipole_eV": -0.08}, "standard_errors": {}, "definitions": {"electron_barrier_eV": "The substrate's conduction edge less the Fermi level.", "hole_barrier_eV": "The Fermi level less the substrate's valence edge.", "work_of_separation_J_per_m2": "The energy to part the interface into two relaxed slabs, with the film still strained.", "shortest_distance_across_A": "The shortest distance between an atom of the substrate and one of the film.", "interface_dipole_eV": "How far joining raises the film's levels against the substrate's, from where a common vacuum level puts them."}, "search": ["the learned potential PET-MAD, with D3's dispersion, relaxed 32 placings, and has a work of separation of 0.29 J/m² for this one", "Bi₂Se₃O₁₀ ends, before relaxing and in one cell of its face, in O, O at 0.3 Å, Se at 0.6 Å, O at 1.0 Å (the cut goes through a plane of O₂, and leaves it partly filled, with O)", "Bi₃Se₄ ends, before relaxing and in one cell of its face, in Se, Bi at 1.4 Å"], "other_endings": [], "bonding": "shortest distance across 2.96 Å (Se–Se, the film's atom first); contacts within 1.17 times their covalent radii and 0.7 Å of both atoms' shortest: none", "structure": {"cell_A": [[-3.039, 8.159, 0.0], [-13.018, -8.159, 0.0], [0.0, 0.0, 46.08]], "symbols": "O O Se O Bi Se O O O O Se O O O Bi Bi O O O Se O O O O Se Bi O Se O O O O Se O Bi Se O O O O Se O O O Bi Bi O O O Se O O O O Se Bi O Se O O O O Se O Bi Se O O O O Se O O O Bi Bi O O O Se O O O O Se Bi O Se O O O O Se O Bi Se O O O O Se O O O Bi Bi O O O Se O O O O Se Bi O Se O O O O Se O Bi Se O O O O Se O O O Bi Bi O O O Se O O O O Se Bi O Se O O O O Se O Bi Se O O O O Se O O O Bi Bi O O O Se O O O O Se Bi O Se O O Se Bi Se Bi Se Bi Se Se Bi Se Bi Se Bi Se Se Bi Se Bi Se Bi Se Se Bi Se Bi Se Bi Se Se Bi Se Bi Se Bi Se Se Bi Se Bi Se Bi Se Se Bi Se Bi Se Bi Se Se Bi Se Bi Se Bi Se", "substrate_atoms": 180, "positions_from_the_learned_potential_A": [[-1.88, 3.97, 7.13], [-7.41, 4.83, 7.74], [-5.93, -2.82, 7.55], [-4.75, 4.72, 8.4], [-3.01, 3.43, 9.0], [-5.07, 6.4, 8.56], [-3.49, 0.77, 8.9], [-3.56, 6.99, 8.99], [-6.11, -0.12, 8.9], [-6.4, -2.96, 9.29], [-4.95, 0.8, 9.62], [-0.91, 2.33, 9.68], [-5.36, 2.4, 9.63], [-5.97, 6.28, 10.04], [-6.91, 4.25, 10.2], [-7.16, -1.37, 10.71], [-3.29, 4.76, 11.0], [-0.87, 0.13, 11.36], [-5.0, 0.24, 11.18], [-1.03, 1.76, 11.24], [-5.05, -2.7, 11.79], [-7.87, 2.53, 12.06], [-5.62, 4.17, 12.11], [-2.55, 2.01, 11.82], [-4.02, 4.43, 12.55], [-3.19, -0.47, 12.63], [-4.12, 6.11, 13.06], [-8.06, 4.95, 13.46], [-6.81, -0.14, 13.47], [-6.68, -2.99, 13.78], [-4.39, 1.03, 13.79], [-4.26, -1.81, 14.09], [-6.05, 1.26, 14.1], [-1.96, 0.1, 14.5], [-2.93, 6.66, 14.92], [-2.03, 1.76, 15.09], [-3.68, 4.23, 15.43], [-8.4, 1.88, 15.46], [-6.42, 3.77, 15.67], [-5.97, 0.76, 15.79], [-5.05, 4.41, 16.34], [-6.11, -2.19, 16.38], [-5.13, 6.05, 16.54], [-2.79, 1.45, 16.59], [-3.91, -0.52, 16.84], [-7.16, 1.93, 17.33], [-0.25, -0.03, 17.58], [-8.97, 3.53, 17.63], [-4.96, 3.6, 17.79], [-6.02, -2.99, 17.83], [-5.1, 0.66, 18.38], [-4.65, -2.36, 18.51], [-2.67, -0.47, 18.72], [-2.4, 5.34, 18.74], [-1.01, -0.34, 19.08], [-3.15, 2.91, 19.25], [-1.08, 1.32, 19.67], [-5.02, 0.16, 20.07], [-6.81, 3.23, 20.08], [-6.68, 0.38, 20.38], [-4.39, 4.4, 20.39], [-4.26, 1.56, 20.7], [-6.05, 4.63, 20.71], [-1.96, 3.47, 21.11], [-7.9, 1.92, 21.49], [-2.06, 5.15, 21.62], [-3.57, 7.6, 22.21], [-5.4, -2.83, 22.01], [-3.25, -0.98, 22.3], [-6.01, 4.08, 22.36], [-1.92, -0.41, 23.08], [-6.11, 1.32, 23.11], [-2.03, 1.23, 23.31], [-2.86, 4.83, 23.12], [-3.91, 2.65, 23.27], [-7.06, 5.28, 23.96], [-8.22, 3.35, 24.16], [-5.93, -1.14, 24.24], [-4.9, 6.93, 24.51], [-5.96, 0.5, 24.55], [-5.01, 4.07, 24.72], [-4.47, 1.02, 25.05], [-2.63, 3.18, 25.12], [-7.19, 0.71, 25.6], [-9.09, 3.17, 25.64], [-2.98, 5.52, 25.36], [-6.53, -3.34, 25.92], [-5.44, 3.68, 26.42], [-6.77, 4.69, 26.43], [-4.18, 4.61, 27.11], [-6.87, -4.19, 7.13], [-12.4, -3.33, 7.74], [-13.96, -2.82, 7.55], [-9.74, -3.44, 8.4], [-8.0, -4.72, 9.0], [-10.06, -1.76, 8.56], [-11.52, 0.77, 8.9], [-8.55, -1.16, 8.99], [-14.14, -0.12, 8.9], [-14.42, -2.96, 9.29], [-12.98, 0.8, 9.62], [-8.94, 2.33, 9.68], [-10.35, -5.76, 9.63], [-10.96, -1.88, 10.04], [-11.9, -3.91, 10.2], [-15.19, -1.37, 10.71], [-8.28, -3.4, 11.0], [-8.9, 0.13, 11.36], [-13.03, 0.24, 11.18], [-9.06, 1.76, 11.24], [-13.07, -2.7, 11.79], [-12.86, -5.63, 12.06], [-10.61, -3.99, 12.11], [-10.58, 2.01, 11.82], [-9.01, -3.73, 12.55], [-11.22, -0.47, 12.63], [-9.11, -2.05, 13.06], [-13.05, -3.21, 13.46], [-14.83, -0.14, 13.47], [-14.71, -2.99, 13.78], [-12.42, 1.03, 13.79], [-12.29, -1.81, 14.09], [-11.03, -6.9, 14.1], [-9.98, 0.1, 14.5], [-7.92, -1.5, 14.92], [-10.06, 1.76, 15.09], [-8.67, -3.93, 15.43], [-13.39, -6.27, 15.46], [-11.4, -4.39, 15.67], [-14.0, 0.76, 15.79], [-10.04, -3.75, 16.34], [-14.14, -2.19, 16.38], [-10.12, -2.11, 16.54], [-10.82, 1.45, 16.59], [-11.94, -0.52, 16.84], [-12.15, -6.23, 17.33], [-8.28, -0.03, 17.58], [-13.96, -4.63, 17.63], [-9.95, -4.55, 17.79], [-14.05, -2.99, 17.83], [-13.13, 0.66, 18.38], [-12.68, -2.36, 18.51], [-10.7, -0.47, 18.72], [-7.39, -2.82, 18.74], [-9.04, -0.34, 19.08], [-11.18, 2.91, 19.25], [-9.11, 1.32, 19.67], [-13.05, 0.16, 20.07], [-11.8, -4.93, 20.08], [-14.71, 0.38, 20.38], [-9.38, -3.75, 20.39], [-12.29, 1.56, 20.7], [-11.03, -3.53, 20.71], [-9.98, 3.47, 21.11], [-12.86, -6.32, 21.53], [-7.0, -3.03, 21.64], [-8.51, -0.69, 22.72], [-13.47, -2.78, 22.1], [-11.22, -1.19, 22.29], [-11.0, -4.06, 22.4], [-10.08, -0.34, 23.13], [-14.12, 1.05, 23.0], [-10.24, 1.26, 22.75], [-7.73, -3.4, 23.22], [-8.93, -5.48, 23.45], [-12.18, -2.85, 23.9], [-13.13, -4.9, 24.08], [-13.84, -1.17, 24.52], [-10.29, -0.75, 24.71], [-14.17, 0.46, 24.55], [-9.67, -3.83, 25.0], [-12.9, 1.31, 25.22], [-10.55, 2.49, 25.16], [-12.54, -7.57, 25.34], [-13.95, -5.09, 25.56], [-8.01, -2.04, 25.0], [-13.94, -3.44, 26.03], [-9.87, -4.39, 26.66], [-11.49, -4.51, 26.8], [-9.52, -2.7, 27.28], [-6.08, 2.94, 38.95], [-5.62, 5.35, 37.58], [-3.69, 3.75, 35.6], [-3.25, 6.21, 33.98], [-5.61, 5.59, 32.39], [-3.72, 4.03, 30.36], [-3.22, 6.55, 29.11], [-7.43, -4.2, 38.95], [-6.97, -1.78, 37.58], [-8.09, 4.77, 35.6], [-4.61, -0.93, 33.98], [-7.08, -1.59, 32.41], [-5.1, -3.18, 30.49], [-4.71, -0.79, 28.99], [-4.56, -1.14, 38.95], [-4.1, 1.27, 37.58], [-2.17, -0.33, 35.6], [-1.73, 2.13, 33.98], [-4.2, 1.52, 32.35], [-2.24, -0.08, 30.39], [-1.78, 2.3, 28.97], [-8.95, -0.12, 38.95], [-8.49, 2.29, 37.58], [-6.57, 0.69, 35.6], [-6.13, 3.15, 33.98], [-8.56, 2.5, 32.41], [-6.66, 0.74, 30.42], [-6.23, 3.24, 29.29], [-13.35, 0.9, 38.95], [-9.85, -4.84, 37.58], [-10.96, 1.71, 35.6], [-7.48, -3.99, 33.98], [-9.9, -4.61, 32.37], [-11.0, 1.86, 30.44], [-7.16, -4.12, 28.98], [-11.83, -3.18, 38.95], [-11.37, -0.77, 37.58], [-9.44, -2.37, 35.6], [-9.0, 0.09, 33.98], [-11.4, -0.57, 32.44], [-9.61, -2.3, 29.38], [-9.07, 0.35, 28.84], [-3.2, 6.0, 38.95], [-12.72, -7.9, 37.58], [-13.84, -1.35, 35.6], [-13.4, 1.11, 33.98], [-12.91, -7.57, 32.4], [-13.9, -1.01, 30.54], [-13.41, 1.29, 29.03], [-1.68, 1.92, 38.95], [-14.24, -3.82, 37.58], [-12.32, -5.43, 35.6], [-11.88, -2.97, 33.98], [-14.33, -3.62, 32.37], [-12.43, -5.12, 30.31], [-12.43, -2.66, 28.9]], "relaxed_positions_A": [[-1.88, 3.97, 7.13], [-7.41, 4.83, 7.74], [-5.93, -2.82, 7.55], [-4.75, 4.72, 8.4], [-3.01, 3.43, 9.0], [-5.07, 6.4, 8.56], [-3.49, 0.77, 8.9], [-3.56, 6.99, 8.99], [-6.11, -0.12, 8.9], [-6.4, -2.96, 9.29], [-4.95, 0.8, 9.62], [-0.91, 2.33, 9.68], [-5.36, 2.4, 9.63], [-5.97, 6.28, 10.04], [-6.91, 4.25, 10.2], [-7.16, -1.37, 10.71], [-3.29, 4.76, 11.0], [-0.87, 0.13, 11.36], [-5.0, 0.24, 11.18], [-1.03, 1.76, 11.24], [-5.05, -2.7, 11.79], [-7.87, 2.53, 12.06], [-5.62, 4.17, 12.11], [-2.55, 2.01, 11.82], [-4.02, 4.43, 12.55], [-3.19, -0.47, 12.63], [-4.12, 6.11, 13.06], [-8.06, 4.95, 13.46], [-6.81, -0.14, 13.47], [-6.68, -2.99, 13.78], [-4.39, 1.03, 13.79], [-4.26, -1.81, 14.09], [-6.05, 1.26, 14.1], [-1.96, 0.1, 14.5], [-2.93, 6.66, 14.92], [-2.03, 1.76, 15.09], [-3.68, 4.23, 15.43], [-8.4, 1.88, 15.46], [-6.42, 3.77, 15.67], [-5.97, 0.76, 15.79], [-5.05, 4.41, 16.34], [-6.11, -2.19, 16.38], [-5.13, 6.05, 16.54], [-2.79, 1.45, 16.59], [-3.91, -0.52, 16.84], [-7.16, 1.93, 17.33], [-0.25, -0.03, 17.58], [-8.97, 3.53, 17.63], [-4.96, 3.6, 17.79], [-6.02, -2.99, 17.83], [-5.1, 0.66, 18.38], [-4.65, -2.36, 18.51], [-2.67, -0.47, 18.72], [-2.4, 5.34, 18.74], [-1.01, -0.34, 19.08], [-3.15, 2.91, 19.25], [-1.08, 1.32, 19.67], [-5.02, 0.16, 20.07], [-6.81, 3.23, 20.08], [-6.68, 0.38, 20.38], [-4.39, 4.4, 20.39], [-4.26, 1.56, 20.7], [-6.05, 4.63, 20.71], [-1.96, 3.47, 21.11], [-7.9, 1.9, 21.53], [-2.06, 5.15, 21.64], [-3.58, 7.62, 22.18], [-5.38, -2.84, 22.01], [-3.25, -0.99, 22.26], [-6.0, 4.08, 22.36], [-1.93, -0.4, 23.05], [-6.08, 1.26, 23.05], [-2.04, 1.24, 23.27], [-2.88, 4.84, 23.12], [-3.94, 2.66, 23.3], [-7.11, 5.25, 23.98], [-8.2, 3.3, 24.15], [-5.87, -1.15, 24.26], [-4.92, 6.94, 24.48], [-5.95, 0.48, 24.52], [-5.01, 4.07, 24.73], [-4.49, 1.08, 25.03], [-2.66, 3.17, 25.17], [-7.21, 0.73, 25.52], [-9.07, 3.11, 25.64], [-3.04, 5.54, 25.39], [-6.48, -3.41, 25.9], [-5.46, 3.66, 26.46], [-6.83, 4.61, 26.4], [-4.25, 4.68, 27.1], [-6.87, -4.19, 7.13], [-12.4, -3.33, 7.74], [-13.96, -2.82, 7.55], [-9.74, -3.44, 8.4], [-8.0, -4.72, 9.0], [-10.06, -1.76, 8.56], [-11.52, 0.77, 8.9], [-8.55, -1.16, 8.99], [-14.14, -0.12, 8.9], [-14.42, -2.96, 9.29], [-12.98, 0.8, 9.62], [-8.94, 2.33, 9.68], [-10.35, -5.76, 9.63], [-10.96, -1.88, 10.04], [-11.9, -3.91, 10.2], [-15.19, -1.37, 10.71], [-8.28, -3.4, 11.0], [-8.9, 0.13, 11.36], [-13.03, 0.24, 11.18], [-9.06, 1.76, 11.24], [-13.07, -2.7, 11.79], [-12.86, -5.63, 12.06], [-10.61, -3.99, 12.11], [-10.58, 2.01, 11.82], [-9.01, -3.73, 12.55], [-11.22, -0.47, 12.63], [-9.11, -2.05, 13.06], [-13.05, -3.21, 13.46], [-14.83, -0.14, 13.47], [-14.71, -2.99, 13.78], [-12.42, 1.03, 13.79], [-12.29, -1.81, 14.09], [-11.03, -6.9, 14.1], [-9.98, 0.1, 14.5], [-7.92, -1.5, 14.92], [-10.06, 1.76, 15.09], [-8.67, -3.93, 15.43], [-13.39, -6.27, 15.46], [-11.4, -4.39, 15.67], [-14.0, 0.76, 15.79], [-10.04, -3.75, 16.34], [-14.14, -2.19, 16.38], [-10.12, -2.11, 16.54], [-10.82, 1.45, 16.59], [-11.94, -0.52, 16.84], [-12.15, -6.23, 17.33], [-8.28, -0.03, 17.58], [-13.96, -4.63, 17.63], [-9.95, -4.55, 17.79], [-14.05, -2.99, 17.83], [-13.13, 0.66, 18.38], [-12.68, -2.36, 18.51], [-10.7, -0.47, 18.72], [-7.39, -2.82, 18.74], [-9.04, -0.34, 19.08], [-11.18, 2.91, 19.25], [-9.11, 1.32, 19.67], [-13.05, 0.16, 20.07], [-11.8, -4.93, 20.08], [-14.71, 0.38, 20.38], [-9.38, -3.75, 20.39], [-12.29, 1.56, 20.7], [-11.03, -3.53, 20.71], [-9.98, 3.47, 21.11], [-12.85, -6.31, 21.56], [-7.0, -3.02, 21.65], [-8.5, -0.64, 22.34], [-13.47, -2.77, 22.11], [-11.24, -1.17, 22.18], [-11.02, -4.07, 22.38], [-10.02, -0.39, 22.94], [-14.12, 1.05, 22.95], [-10.18, 1.24, 22.74], [-7.73, -3.38, 23.19], [-8.87, -5.46, 23.42], [-12.18, -2.88, 23.96], [-13.2, -4.87, 24.07], [-13.85, -1.15, 24.5], [-10.12, -0.89, 24.52], [-14.17, 0.47, 24.51], [-9.56, -3.87, 24.86], [-12.89, 1.32, 25.16], [-10.52, 2.43, 25.15], [-12.55, -7.53, 25.27], [-13.98, -5.05, 25.59], [-8.09, -2.11, 25.23], [-13.99, -3.39, 26.02], [-9.95, -4.25, 26.59], [-11.58, -4.17, 26.4], [-9.41, -2.68, 27.03], [-6.06, 3.01, 39.02], [-5.6, 5.43, 37.64], [-3.68, 3.82, 35.66], [-3.24, 6.28, 34.05], [-5.6, 5.65, 32.44], [-3.68, 4.14, 30.48], [-3.13, 6.56, 29.14], [-7.42, -4.13, 39.02], [-6.96, -1.71, 37.64], [-8.07, 4.84, 35.66], [-4.59, -0.86, 34.05], [-7.02, -1.53, 32.45], [-5.11, -3.07, 30.56], [-4.65, -0.7, 29.1], [-4.54, -1.07, 39.02], [-4.08, 1.35, 37.64], [-2.16, -0.25, 35.66], [-1.72, 2.2, 34.05], [-4.11, 1.55, 32.4], [-2.26, 0.02, 30.46], [-1.75, 2.41, 29.09], [-8.94, -0.05, 39.02], [-8.48, 2.37, 37.64], [-6.55, 0.76, 35.66], [-6.11, 3.22, 34.05], [-8.51, 2.57, 32.46], [-6.64, 0.91, 30.55], [-6.16, 3.34, 29.32], [-13.33, 0.97, 39.02], [-9.83, -4.77, 37.64], [-10.95, 1.78, 35.66], [-7.47, -3.92, 34.05], [-9.87, -4.57, 32.43], [-10.99, 2.01, 30.53], [-7.36, -3.85, 29.15], [-11.81, -3.11, 39.02], [-11.35, -0.69, 37.64], [-9.43, -2.29, 35.66], [-8.99, 0.16, 34.05], [-11.28, -0.55, 32.42], [-9.56, -2.05, 30.4], [-9.0, 0.32, 29.07], [-3.19, 6.07, 39.02], [-12.71, -7.83, 37.64], [-13.82, -1.27, 35.66], [-13.38, 1.18, 34.05], [-12.81, -7.57, 32.47], [-13.87, -0.93, 30.61], [-13.36, 1.37, 29.13], [-1.67, 1.99, 39.02], [-14.23, -3.75, 37.64], [-12.3, -5.35, 35.66], [-11.86, -2.9, 34.05], [-14.28, -3.55, 32.42], [-12.39, -5.06, 30.49], [-12.0, -2.63, 29.16]], "largest_force_eV_per_A": 0.067}, "notes_on_the_results": {"warnings": ["Bi₂Se₃O₁₀'s bare levels, and so the dipole, are those of its partly filled plane, and may be far from a real surface's. So may the line-up, where the crystals hardly bond.", "The comparison with measurements had no search of the whole zone, and took every spin–orbit shift from r²SCAN, so it doesn't test how the edges of Bi₂Se₃O₁₀ are found here."]}, "run_times": ["structure search with the learned potential PET-MAD and D3 (236 atoms): 927 s on 16 vCPUs (AMD EPYC).", "r²SCAN+rVV10 potentials and edges of a bulk crystal in our DFT code (30 atoms): 12 s on 16 vCPUs (AMD EPYC).", "HSE06 band edges of a bulk crystal in our DFT code (30 atoms): 10 s on 60 vCPUs (AMD EPYC).", "r²SCAN+rVV10 relaxation of a slab in our DFT code, 3 runs (56 to 236 atoms): 87 to 1,625 s each on 16 vCPUs (AMD EPYC, Intel Xeon).", "r²SCAN+rVV10 single point of a slab in our DFT code (236 atoms): 327 s on 60 vCPUs (Intel Xeon).", "r²SCAN+rVV10 single point of a slab in our DFT code, 2 runs (56 to 180 atoms): 57 to 281 s each on 16 vCPUs (AMD EPYC, Intel Xeon).", "HSE06 band edges of Bi₂Se₃O₁₀, at listed points and over the zone, in our DFT code (30 atoms): 31 s on 16 vCPUs (Intel Xeon).", "HSE06 band edges of Bi₂Se₃O₁₀ over the zone, without and with spin–orbit coupling, each started from r²SCAN, in our DFT code (30 atoms): 659 s on 16 vCPUs (Intel Xeon)."]}